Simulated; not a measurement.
{"property": "how strain changes a point defect's energies", "host": "α-quartz", "formula": "SiO2", "defect": "C on a site of O", "symbol": "C_O", "method": "Plane-wave PAW DFT in our DFT code, in a supercell of 144 sites with one k-point away from Γ, Gaussian smearing of 0.01 eV and no symmetry, at 0 K and without vibrations, dispersion or spin–orbit coupling. Each charge starts from its own lowest site, structure and spin, which a search of many sites, rebonded shapes and random moves had found in r²SCAN and HSE06, without strain and with an older build. HSE06 relaxed the atoms to 0.005 eV/Å without strain, and to 0.01 at each strain of the series. DD-r²SCAN and r²SCAN each moved the atoms again, without strain. Each method has its own lattice and elastic constants, and its cutoff's middle is 510 eV in HSE06, 570 eV in DD-r²SCAN and 570 eV in r²SCAN. DD-r²SCAN is a dielectric-dependent global hybrid on r²SCAN, whose 41.7% of exact exchange is the inverse of r²SCAN's optical permittivity. G₀W₀ gives only the slope of the host's gap, on r²SCAN's orbitals and lattice and among 4×4×2 k-points, and warned that its gap or screening isn't converged. Each relaxed cell was searched for lower electronic states, with an open shell's net spin held. A strained one starts from the unstrained structure and magnetic order, so another form may come lower under strain. Dipoles come from the stress less the perfect supercell's, averaged over the defect's own symmetry. Charged formation energies have Kumagai and Oba's correction, with r²SCAN's static permittivity and its slope in the strain. Their dipoles take the band edge's own slope, in place of the program's estimated offset.", "known_error": "Against measurements, and as a share of their mean size, HSE06 missed the volumes of 12 dopants in Si, Ge, GaAs and diamond by 20% on average, the pressure shifts of 16 levels in Si, Ge, GaAs and InP by 19%, and the traceless dipoles of 6 defects in Si and diamond by 26%, with every clear sign right. Most of those levels' shifts are largely the band's own. No other host was checked, and so no oxide or nitride.", "definitions": "Strain and stress are positive in tension. The conventional cell's a lies along x and its b in the plane of x and y, and tensors are listed as xx, yy, zz, yz, xz and xy. The elastic dipole is minus the formation energy's slope in the strain, with the atoms' chemical potentials fixed. The relaxation volume is that energy's slope in the pressure, where 1 Å³ is 6.24 meV/GPa. It's the crystal's change of volume at a fixed number of sites. An atom's listed neighbours are only its nearest, and may leave out bonds that are over about a tenth longer. A charged defect's values depend on where its electrons go, and have the Fermi level tied to the valence band's top unless they name the conduction band. Where a strain splits either edge, dipoles and slopes take its mean, while the series takes the highest valence state and the lowest conduction one. Under biaxial strain the crystal is a film on the named plane with a free face, and under uniaxial stress a bar along the named direction with free sides, both by linear elasticity. Slopes are for the printed orientation under each equivalent plane or direction. The series takes at each sign the one that lowers the energy most, as if the defect could turn. Each charge is oriented and turned by itself, so the difference of two charges' printed slopes needn't be a level's. The values hold only for the printed form and its copies under the host's symmetry. Any form on an unlike site or along an unlike bond wasn't strained, though it can lie close in energy and have slopes of the other sign.", "notes": ["In this host relaxation volumes, and the slopes that follow from them, can depend on the supercell's size. In r²SCAN a larger supercell changed 5 of 14 tested states' relaxation volumes in this host by 12 to 26%.", "A charged state's volume from the pressure series' energies is rough in this host. A level that involves a strongly relaxed state can depend on the cell. ", "By the search it can also take the charge +2, at which it wasn't strained.", "All the methods share a supercell and k-point that needn't have the host's symmetry. Where an unpaired electron has nearly equal orbitals to choose from, that can pick one or turn the dipole.", "In HSE06 the relaxation volume of the charge -2 is 3.7 Å³ by the energies at the two pressures, against 2.5 by the stress, so it's unsure or changes quickly with the volume."], "host_crystal": {"space_group": "P3_221", "a_b_c_Å": {"HSE06": [4.982, 4.982, 5.467], "DD-r²SCAN": [4.904, 4.904, 5.392], "r²SCAN": [4.919, 4.919, 5.416]}, "volume_per_atom_Å3": {"HSE06": 13.06, "DD-r²SCAN": 12.48, "r²SCAN": 12.61}, "bulk_modulus_GPa": {"HSE06": 32, "DD-r²SCAN": 36, "r²SCAN": 38}, "elastic_constants_in_HSE06_GPa": {"C11": 87, "C12": -3, "C13": 7, "C14": 20, "C24": -20, "C33": 94, "C44": 55, "C56": 20, "C66": 45}, "band_gap_eV": {"HSE06": 7.7, "DD-r²SCAN": 10.63, "r²SCAN": 6.61}, "gap_under_pressure_meV_per_GPa": {"HSE06": 105.0, "DD-r²SCAN": 129.0, "r²SCAN": 93.1, "G₀W₀": 77.2}, "dipole_to_add_per_unit_charge_for_the_conduction_band_in_HSE06_eV": [3.5, 3.5, 3.0, 0.0, 0.0, 0.0]}, "states": [{"charge": 0, "net_spin_μB": 2, "structure_in_HSE06": {"point_group_within_0.04_Å": "1", "in_words": "One C has 2 Si at 1.79 to 1.80 Å, and lies on a site of O, which in the perfect crystal has 2 neighbours at a mean 1.61 Å. The largest moments, in μB, are 1.43 on C, 0.17 on Si and 0.17 on Si.", "nearest_atoms_Å": ["C 0.00 0.00 0.00", "Si -1.59 0.26 0.79", "Si 1.20 0.51 -1.24"]}, "Bader_charges_and_volumes_in_HSE06": "C -1.52 e and 23.1 Å³; the perfect host's O -1.68 e and 18.2 Å³; the perfect host's Si +3.35 e and 2.7 Å³", "elastic_dipole_eV": {"HSE06": [5.3, -0.2, 2.6, 0.5, -2.3, -1.0], "DD-r²SCAN": [5.5, -0.2, 2.7, 0.6, -2.7, -1.0], "r²SCAN": [5.2, 0.0, 2.7, 0.5, -2.6, -0.8]}, "relaxation_volume_Å3": {"HSE06": 12.8, "DD-r²SCAN": 11.9, "r²SCAN": 11.0}, "slopes_of_the_formation_energy": {"meV_per_%_of_biaxial_strain": {"(0 0 1)": {"HSE06": -47, "DD-r²SCAN": -49, "r²SCAN": -46}}, "meV_per_%_of_strain_under_uniaxial_stress": {"[1 0 0]": {"HSE06": -50, "DD-r²SCAN": -51, "r²SCAN": -48}, "[1 1 0]": {"HSE06": -7, "DD-r²SCAN": -6, "r²SCAN": -5}, "[0 1 0]": {"HSE06": -10, "DD-r²SCAN": -6, "r²SCAN": -5}}}}, {"charge": -1, "net_spin_μB": 1, "structure_in_HSE06": {"point_group_within_0.04_Å": "1", "in_words": "One C has 2 Si at 1.74 to 1.75 Å, and lies 0.35 Å from a site of O, which in the perfect crystal has 2 neighbours at a mean 1.61 Å. The largest moments, in μB, are 0.65 on C, 0.11 on Si and 0.11 on Si.", "nearest_atoms_Å": ["C 0.00 0.00 0.00", "Si -1.63 0.38 0.50", "Si 0.94 0.61 -1.33"]}, "Bader_charges_and_volumes_in_HSE06": "C -2.15 e and 25.4 Å³", "elastic_dipole_eV": {"HSE06": [4.5, 0.1, 1.0, 1.6, -2.0, -0.2], "DD-r²SCAN": [5.1, 0.4, 1.3, 1.5, -2.3, -0.3], "r²SCAN": [4.9, 0.5, 1.3, 1.3, -2.3, -0.2]}, "relaxation_volume_Å3": {"HSE06": 9.8, "DD-r²SCAN": 10.4, "r²SCAN": 9.7}, "relaxation_volume_with_the_Fermi_level_at_the_conduction_band_Å3": {"HSE06": -7.1, "DD-r²SCAN": -10.3, "r²SCAN": -5.2}, "slopes_of_the_formation_energy": {"meV_per_%_of_biaxial_strain": {"(0 0 1)": {"HSE06": -45, "DD-r²SCAN": -53, "r²SCAN": -51}}, "meV_per_%_of_strain_under_uniaxial_stress": {"[1 0 0]": {"HSE06": -39, "DD-r²SCAN": -43, "r²SCAN": -42}, "[1 1 0]": {"HSE06": -18, "DD-r²SCAN": -17, "r²SCAN": -16}, "[0 1 0]": {"HSE06": -9, "DD-r²SCAN": -7, "r²SCAN": -6}}}}, {"charge": -2, "net_spin_μB": 0, "structure_in_HSE06": {"point_group_within_0.1_Å": "1", "in_words": "One C has 3 Si at 1.75 to 1.79 Å, and lies 0.52 Å from a site of O, which in the perfect crystal has 2 neighbours at a mean 1.61 Å. One Si lies between the sites, with 3 O at 1.63 to 1.65 Å and 1 C at 1.79 Å. A site of Si, which in the perfect crystal has 4 neighbours at a mean 1.61 Å, is empty, with 4 O at 1.72 to 1.83 Å from its middle. The host's other largest moves are O by 0.39 Å, O by 0.39 Å, O by 0.33 Å and O by 0.31 Å.", "nearest_atoms_Å": ["Si -0.01 -0.07 0.06", "C -0.96 0.84 -1.14", "O -0.35 0.40 1.59", "O 1.59 0.12 -0.28", "O -0.25 -1.70 0.11", "Si -2.62 1.28 -0.74", "Si -0.13 1.47 -2.55", "O 1.90 -1.23 2.45", "O 1.43 1.90 -2.22"]}, "Bader_charges_and_volumes_in_HSE06": "C -2.88 e and 23.0 Å³; Si +3.23 e and 3.2 Å³", "elastic_dipole_eV": {"HSE06": [0.4, 0.6, 0.4, 1.0, -4.2, 0.8], "DD-r²SCAN": [1.4, 0.6, 0.9, 0.9, -4.1, 1.6], "r²SCAN": [1.6, 1.0, 1.0, 0.8, -3.7, 1.6]}, "relaxation_volume_Å3": {"HSE06": 2.5, "DD-r²SCAN": 4.3, "r²SCAN": 5.2}, "relaxation_volume_with_the_Fermi_level_at_the_conduction_band_Å3": {"HSE06": -31.1, "DD-r²SCAN": -37.1, "r²SCAN": -24.6}, "slopes_of_the_formation_energy": {"meV_per_%_of_biaxial_strain": {"(0 0 1)": {"HSE06": -10, "DD-r²SCAN": -19, "r²SCAN": -24}}, "meV_per_%_of_strain_under_uniaxial_stress": {"[1 0 0]": {"HSE06": 0, "DD-r²SCAN": -9, "r²SCAN": -11}, "[1 1 0]": {"HSE06": -28, "DD-r²SCAN": -38, "r²SCAN": -37}, "[0 1 0]": {"HSE06": 14, "DD-r²SCAN": 23, "r²SCAN": 18}}}}], "levels": [{"transition": "(0/-1)", "above_the_valence_band_eV": {"HSE06": 5.13, "DD-r²SCAN": 7.03, "r²SCAN": 4.22}, "growth_of_its_distance_from_the_valence_band_meV_per_GPa": {"HSE06": -19, "DD-r²SCAN": -10, "r²SCAN": -8}, "growth_of_its_distance_from_the_conduction_band_meV_per_GPa": {"HSE06": 124, "DD-r²SCAN": 139, "r²SCAN": 101}}, {"transition": "(-1/-2)", "above_the_valence_band_eV": {"HSE06": 5.67, "DD-r²SCAN": 7.7, "r²SCAN": 4.8}, "growth_of_its_distance_from_the_valence_band_meV_per_GPa": {"HSE06": -45, "DD-r²SCAN": -38, "r²SCAN": -28}, "growth_of_its_distance_from_the_conduction_band_meV_per_GPa": {"HSE06": 150, "DD-r²SCAN": 167, "r²SCAN": 121}}], "agreement_of_the_methods": "Each of the defect's volumes and slopes has 3 methods. Of the 20 that aren't close to zero, they agree on every sign, and their range is a median 28% of the largest size. They agree on the order of the charges' volumes. With r²SCAN in VASP at 600 eV, on the same lattice, elastic constants and k-points, the relaxation volume of the charge 0 is 10.9 Å³ against 11.0, which differs by 1% of the host's volume per atom. Its dipole's components change by up to 0.1 eV and its principal values by 0.1, of at most 7.0.", "series_in_HSE06": {"hydrostatic_pressure": {"volume_change_%": [-1.5, 0.0, 1.5], "pressure_GPa": [0.52, 0.0, -0.45], "band_gap_eV": [7.754, 7.702, 7.649], "charge_0": {"change_in_formation_energy_meV": [39, 0, -38], "mean_distance_from_C_to_its_2_nearest_Si_Å": [1.795, 1.796, 1.798]}, "charge_-1": {"change_in_formation_energy_meV": [29, 0, -31], "mean_distance_from_C_to_its_2_nearest_Si_Å": [1.745, 1.745, 1.744]}, "charge_-2": {"change_in_formation_energy_meV": [11, 0, -11], "mean_distance_from_C_to_its_3_nearest_Si_Å": [1.763, 1.766, 1.768]}, "(0/-1)_above_the_valence_band_eV": [5.116, 5.126, 5.133], "(-1/-2)_above_the_valence_band_eV": [5.649, 5.667, 5.687]}, "biaxial_strain_on_(0 0 1)": {"strain_%": [-2.0, -1.0, 0.0, 1.0, 2.0], "stress_GPa": [-1.82, -0.88, 0.0, 0.78, 1.53], "volume_change_per_unit_strain": 1.85, "band_gap_eV": [7.834, 7.768, 7.702, 7.633, 7.55], "rise_of_the_valence_top_beyond_its_mean_slope_meV": [-1, -1, 0, 4, 21], "charge_0": {"change_in_formation_energy_meV": [95, 47, 0, -48, -96], "mean_distance_from_C_to_its_2_nearest_Si_Å": [1.793, 1.795, 1.796, 1.798, 1.8]}, "charge_-1": {"change_in_formation_energy_meV": [90, 45, 0, -48, -107], "mean_distance_from_C_to_its_2_nearest_Si_Å": [1.746, 1.745, 1.745, 1.744, 1.742]}, "charge_-2": {"change_in_formation_energy_meV": [29, 13, 0, -13, -47], "mean_distance_from_C_to_its_3_nearest_Si_Å": [1.76, 1.763, 1.766, 1.768, 1.771]}, "(0/-1)_above_the_valence_band_eV": [5.121, 5.123, 5.126, 5.126, 5.115], "(-1/-2)_above_the_valence_band_eV": [5.605, 5.635, 5.667, 5.701, 5.727]}, "uniaxial_stress_along_[1 0 0]_unless_another_is_named": {"strain_%": [-1.0, 0.0, 1.0], "stress_GPa": [-0.8, 0.0, 0.8], "volume_change_per_unit_strain": 0.89, "band_gap_eV": [7.733, 7.702, 7.657], "rise_of_the_valence_top_beyond_its_mean_slope_meV": [0, 0, 13], "charge_0": {"direction": ["[1 1 0]", null, "[1 0 0]"], "change_in_formation_energy_meV": [8, 0, -51], "mean_distance_from_C_to_its_2_nearest_Si_Å": [1.796, 1.796, 1.798]}, "charge_-1": {"direction": ["[0 1 0]", null, "[1 0 0]"], "change_in_formation_energy_meV": [8, 0, -52], "mean_distance_from_C_to_its_2_nearest_Si_Å": [1.745, 1.745, 1.744]}, "charge_-2": {"direction": ["[0 1 0]", null, "[1 1 0]"], "change_in_formation_energy_meV": [-19, 0, -52], "mean_distance_from_C_to_its_3_nearest_Si_Å": [1.765, 1.766, 1.766]}, "(0/-1)_above_the_valence_band_eV": [5.126, 5.126, 5.125], "(-1/-2)_above_the_valence_band_eV": [5.64, 5.667, 5.667]}}, "run_times": ["HSE06 relaxation and search for lower states of the perfect supercell, in our DFT code (144 atoms): 24 s on one H200.", "HSE06 relaxation and search for lower states, in our DFT code, 3 runs (144 atoms): 20 to 32 s each on one H200.", "HSE06 relaxations and searches for lower states under strain of the perfect supercell, in our DFT code, 2 runs (144 atoms): 36 to 37 s each on one H100.", "HSE06 relaxations and searches for lower states under strain of the perfect supercell, in our DFT code, 3 runs (144 atoms): 38 to 68 s each on one H200.", "HSE06 relaxations and searches for lower states under strain, in our DFT code, 3 runs (144 atoms): 127 to 150 s each on one H200.", "DD-r²SCAN relaxation and search for lower states of the perfect supercell, in our DFT code (144 atoms): 47 s on one H200.", "DD-r²SCAN relaxation and search for lower states, in our DFT code, 3 runs (144 atoms): 36 to 52 s each on one H200.", "r²SCAN relaxation and search for lower states of the perfect supercell, in our DFT code (144 atoms): 97 s on 8 vCPUs (AMD EPYC).", "r²SCAN relaxation and search for lower states, in our DFT code, 3 runs (144 atoms): 163 to 209 s each on 8 vCPUs (AMD EPYC)."]}